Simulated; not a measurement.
{"material": "P-4m2 HgCdTe₂(100) [zincblende (110)] on I222 Ag₂BaSnS₄(001)", "family": "junctions of semiconductors and insulators", "design": {"substrate": "Ag2BaSnS4", "film": "HgCdTe2", "fit": 1}, "method": "One abrupt interface between two stoichiometric slabs in vacuum, at 0 K, with the film strained to the substrate. Indices are on the axes of each space group's standard setting. Each crystal was relaxed beforehand in r²SCAN+rVV10 in VASP. The learned potential PET-MAD ranked its faces and endings, and with D3 chose the arrangement, and but for magnetic metals and some other magnets set the film's thinning and inner displacements and each slab's far face, which DFT holds as they are. r²SCAN+rVV10 in our DFT code (PAW, 480 eV, dipole correction) relaxed up to 6 Å on each side of the interface, and the same atoms of each slab alone, for up to three pairs of endings. The values are those of the pair with the highest work of separation less the cost of its two cuts, which is the potential's less what the bare slabs gain in DFT. Band edges are those of the unstrained bulk crystals in HSE06, plus any spin–orbit shift from r²SCAN in VASP, lined up by the atoms' potentials in each slab's middle, and followed to the interface along any field there.", "check_against_measurements": {"summary": "The valence offsets were compared with published measurements on 103 pairs, whatever face was measured, and the conduction offsets on 40, many of them derived from measured gaps. They were 0.91 and 0.93 eV off (root mean square). Half of the valence offsets were within 0.38 eV, but 19 missed by over 1 eV, and the worst by 3.9 eV. Sorted afterwards, those with a face that is said to be made neutral by a partly filled plane, or with a warning of a field, did no better than predicting no change, and those with a gap of over 6 eV were about 1.2 eV off. The work and the dipole are unchecked. About a fifth of the library was added after this comparison: most of its magnets, ordered alloys and semimetals, every crystal of over 24 atoms, and those with Pr, Nd or a noble gas.", "properties": {"valence offset": {"bar": "missed, with a mean error in a change of 0.92 eV, against a bar of 0.35 and 1.76 for predicting no change", "least_change_taken_as_resolved": "0.95 eV"}, "conduction offset": {"bar": "missed, with a mean error in a change of 0.70 eV, against a bar of 0.35 and 1.42 for predicting no change", "least_change_taken_as_resolved": "0.95 eV"}}}, "warnings": ["Spin–orbit coupling may close or invert HgCdTe₂'s gap, which these edges don't allow for, so they may be out by a few tenths of an eV.", "Under this face, HgCdTe₂'s ordered cell has planes with unlike shares of Hg and Cd, where a random alloy's are alike. So its bare levels and the values belong to this ordering and ending, and needn't be the alloy's.", "HgCdTe₂ is a small ordered cell, which stands for a crystal whose mixed atoms are usually disordered. Its gap and band edges may differ from a random one's by a few tenths of an eV.", "Nothing tests how far the two crystals would react in time, or whether this interface could be grown. Other faces, endings or oxygen contents can give very different values."], "caution": "Some of these results are doubtful; see the notes after them.", "substrate": {"formula": "Ag2BaSnS4", "space_group": "I222", "lattice_lengths_A": [6.845, 7.15, 8.089], "face": "(001)", "cells_in_the_ending": 1, "outer_planes_before_relaxing": "AgS₂, BaSn at 1.5 Å, AgS₂ at 3.0 Å", "on_the_relaxed_bare_face": "each element's outermost atom lies at a depth of 0.0 Å for S, 0.1 Å for Ag, 1.2 Å for Sn and 1.5 Å for Ba", "hse06_gap_eV": 1.32, "r2scan_rvv10_gap_without_spin_orbit_coupling_eV": 0.72, "spin_orbit_coupling_included": true, "bare_ionisation_energy_eV": 5.13, "bare_electron_affinity_eV": 3.81}, "film": {"formula": "HgCdTe2", "space_group": "P-4m2", "lattice_lengths_A": [4.609, 4.609, 6.555], "face": "(100)", "cells_in_the_ending": 1, "outer_planes_before_relaxing": "CdTe, HgTe at 2.3 Å", "on_the_relaxed_bare_face": "each element's outermost atom lies at a depth of 0.0 Å for Te, 0.8 Å for Cd and 2.3 Å for Hg", "note": "The lattice lengths are the unstrained crystal's, and the bare levels the strained film's.", "hse06_gap_eV": 0.43, "r2scan_rvv10_gap_without_spin_orbit_coupling_eV": 0.29, "spin_orbit_coupling_included": true, "bare_ionisation_energy_eV": 5.15, "bare_electron_affinity_eV": 4.71}, "fit": "3 cells of HgCdTe₂(100) on 2 of Ag₂BaSnS₄(001), with [001] along [100], in 97.9 Å² and 156 atoms; the film is strained by +4.4% and +3.4% in the plane and −3.4% along its normal", "values": {"valence_offset_eV": -0.06, "conduction_offset_eV": -0.95, "work_of_separation_J_per_m2": 0.33, "shortest_distance_across_A": 2.69, "interface_dipole_eV": -0.04, "alignment": "between types I and II, as the two valence edges are nearly level"}, "standard_errors": {"valence_offset_eV": 0.2, "conduction_offset_eV": 0.2, "interface_dipole_eV": 0.2}, "definitions": {"valence_offset_eV": "The film's valence edge less the substrate's.", "conduction_offset_eV": "The film's conduction edge less the substrate's.", "work_of_separation_J_per_m2": "The energy to part the interface into two relaxed slabs, with the film still strained.", "shortest_distance_across_A": "The shortest distance between an atom of the substrate and one of the film.", "interface_dipole_eV": "How far joining raises the film's levels against the substrate's, from where a common vacuum level puts them.", "standard_errors": "Rough allowances for tied endings, a field in a slab, charge in r²SCAN's bands or a semimetal's gap on the k-mesh. They aren't statistical, and leave out the method's own error."}, "search": ["the learned potential PET-MAD, with D3's dispersion, relaxed 32 placings of 2 pairs of endings, and has a work of separation of 0.31 J/m² for this one", "Ag₂BaSnS₄ ends, before relaxing and in one cell of its face, in AgS₂, BaSn at 1.5 Å, AgS₂ at 3.0 Å", "HgCdTe₂ ends, before relaxing and in one cell of its face, in CdTe, HgTe at 2.3 Å", "HgCdTe₂'s indices are on its ordered cell's axes, and its (100) is the (110) face of its parent zincblende"], "other_endings": ["in the same DFT with HgCdTe₂ ending in HgTe, CdTe at 2.3 Å, which ranks 0.07 J/m² behind: valence offset −0.46 eV, conduction offset −1.35 eV, dipole −0.35 eV and work of separation 0.25 J/m², with a bare ionisation energy of 5.25 eV for HgCdTe₂ and Hg–S nearest across (its joined cell's furthest atom, of Hg, moved 0.81 Å; less sure, for charge in r²SCAN's own bands)"], "bonding": "shortest distance across 2.69 Å (Cd–S, the film's atom first); contacts within 1.17 times their covalent radii and 0.7 Å of both atoms' shortest: Cd–S 2.0 per nm² at 2.69–2.72 Å, Te–Ag 2.0 per nm² at 2.81–3.19 Å, Cd–Ag 1.0 per nm² at 3.18 Å, Te–Ba 1.0 per nm² at 3.84 Å", "structure": {"cell_A": [[6.845, 0.0, 0.0], [0.0, 14.3, 0.0], [0.0, 0.0, 60.48]], "symbols": "Ag S S Ba Sn S S Ag Ag S S Ba Sn S S Ag Ag S S Ba Sn S S Ag Ag S S Ba Sn S S Ag Ag S S Ba Sn S S Ag Ag S S Ba Sn S S Ag Ag S S Ba Sn S S Ag Ag S S Ba Sn S S Ag Ag S S Ba Sn S S Ag Ag S S Ba Sn S S Ag Ag S S Ba Sn S S Ag Ag S S Ba Sn S S Ag Hg Te Cd Te Hg Te Cd Te Hg Te Cd Te Hg Te Cd Te Hg Te Cd Te Hg Te Cd Te Hg Te Cd Te Hg Te Cd Te Hg Te Cd Te Hg Te Cd Te Hg Te Cd Te Hg Te Cd Te Hg Te Cd Te Hg Te Cd Te Hg Te Cd Te", "substrate_atoms": 96, "positions_from_the_learned_potential_A": [[6.84, 0.02, 7.56], [4.92, 1.41, 7.49], [1.91, 5.76, 7.49], [0.0, 3.58, 9.0], [3.42, 7.16, 8.73], [4.76, 5.75, 10.19], [2.08, 1.41, 10.2], [6.84, 0.01, 10.51], [3.42, 3.58, 11.32], [1.38, 4.99, 11.55], [5.46, 2.16, 11.55], [3.42, 0.0, 12.91], [0.0, 3.58, 12.91], [1.39, 2.18, 14.29], [5.45, 4.97, 14.29], [3.42, 3.58, 14.43], [0.0, 0.0, 15.43], [4.81, 1.39, 15.57], [2.03, 5.76, 15.57], [0.0, 3.58, 16.95], [3.42, 0.0, 16.95], [4.81, 5.76, 18.33], [2.03, 1.39, 18.33], [0.0, 0.0, 18.48], [3.42, 3.58, 19.47], [1.39, 4.97, 19.62], [5.45, 2.18, 19.62], [3.42, 0.0, 21.0], [0.0, 3.58, 21.0], [1.39, 2.18, 22.38], [5.45, 4.97, 22.38], [3.42, 3.58, 22.52], [0.0, 7.15, 23.52], [4.81, 1.39, 23.66], [2.03, 5.76, 23.66], [0.0, 3.58, 25.04], [3.42, 0.0, 25.04], [4.82, 5.78, 26.44], [2.03, 1.41, 26.4], [0.01, 14.27, 26.55], [3.46, 3.6, 27.47], [1.39, 4.95, 27.69], [5.46, 2.13, 27.63], [3.39, 0.06, 29.02], [0.06, 3.45, 29.05], [1.42, 2.13, 30.47], [5.45, 4.85, 30.34], [3.44, 3.45, 30.45], [6.84, 7.17, 7.56], [4.92, 8.56, 7.49], [1.91, 12.91, 7.49], [0.0, 10.73, 9.0], [3.42, 0.01, 8.73], [4.76, 12.9, 10.19], [2.08, 8.56, 10.2], [6.84, 7.16, 10.51], [3.42, 10.73, 11.32], [1.38, 12.14, 11.55], [5.46, 9.31, 11.55], [3.42, 7.15, 12.91], [0.0, 10.73, 12.91], [1.39, 9.33, 14.29], [5.45, 12.12, 14.29], [3.42, 10.73, 14.43], [0.0, 7.15, 15.43], [4.81, 8.54, 15.57], [2.03, 12.91, 15.57], [0.0, 10.73, 16.95], [3.42, 7.15, 16.95], [4.81, 12.91, 18.33], [2.03, 8.54, 18.33], [0.0, 7.15, 18.48], [3.42, 10.73, 19.47], [1.39, 12.12, 19.62], [5.45, 9.33, 19.62], [3.42, 7.15, 21.0], [0.0, 10.73, 21.0], [1.39, 9.33, 22.38], [5.45, 12.12, 22.38], [3.42, 10.73, 22.52], [0.0, 0.0, 23.52], [4.81, 8.54, 23.66], [2.03, 12.91, 23.66], [0.0, 10.73, 25.04], [3.42, 7.15, 25.04], [4.8, 12.89, 26.4], [2.06, 8.55, 26.44], [0.0, 7.18, 26.6], [3.48, 10.72, 27.56], [1.43, 12.13, 27.67], [5.49, 9.33, 27.87], [3.36, 7.1, 29.11], [0.12, 10.76, 29.17], [1.56, 9.4, 30.46], [5.56, 12.39, 30.3], [3.55, 10.85, 30.51], [1.68, 1.31, 52.26], [0.42, 13.23, 52.99], [5.59, 13.24, 50.69], [3.97, 1.32, 50.64], [2.12, 1.32, 48.41], [0.49, 13.25, 48.41], [5.55, 13.28, 46.18], [3.93, 1.36, 46.18], [2.12, 1.32, 43.96], [0.49, 13.25, 43.96], [5.55, 13.28, 41.73], [3.93, 1.36, 41.73], [2.12, 1.32, 39.51], [0.49, 13.25, 39.51], [5.55, 13.28, 37.28], [3.93, 1.36, 37.28], [2.41, 1.36, 34.83], [0.56, 13.4, 35.05], [5.61, 13.16, 32.93], [4.18, 1.31, 32.61], [1.68, 10.84, 52.26], [0.42, 8.47, 52.99], [5.59, 8.47, 50.69], [3.97, 10.86, 50.64], [2.12, 10.86, 48.41], [0.49, 8.48, 48.41], [5.55, 8.51, 46.18], [3.93, 10.89, 46.18], [2.12, 10.86, 43.96], [0.49, 8.48, 43.96], [5.55, 8.51, 41.73], [3.93, 10.89, 41.73], [2.12, 10.86, 39.51], [0.49, 8.48, 39.51], [5.55, 8.51, 37.28], [3.93, 10.89, 37.28], [1.88, 10.94, 35.24], [0.54, 8.44, 35.13], [5.11, 8.45, 33.58], [3.93, 10.92, 33.29], [1.68, 6.08, 52.26], [0.42, 3.7, 52.99], [5.59, 3.71, 50.69], [3.97, 6.09, 50.64], [2.12, 6.09, 48.41], [0.49, 3.71, 48.41], [5.55, 3.74, 46.18], [3.93, 6.12, 46.18], [2.12, 6.09, 43.96], [0.49, 3.71, 43.96], [5.55, 3.74, 41.73], [3.93, 6.12, 41.73], [2.12, 6.09, 39.51], [0.49, 3.71, 39.51], [5.55, 3.74, 37.28], [3.93, 6.12, 37.28], [2.07, 5.96, 35.14], [0.48, 3.64, 34.95], [5.4, 3.98, 32.91], [3.62, 6.26, 32.78]], "relaxed_positions_A": [[6.84, 0.02, 7.56], [4.92, 1.41, 7.49], [1.91, 5.76, 7.49], [0.0, 3.58, 9.0], [3.42, 7.16, 8.73], [4.76, 5.75, 10.19], [2.08, 1.41, 10.2], [6.84, 0.01, 10.51], [3.42, 3.58, 11.32], [1.38, 4.99, 11.55], [5.46, 2.16, 11.55], [3.42, 0.0, 12.91], [0.0, 3.58, 12.91], [1.39, 2.18, 14.29], [5.45, 4.97, 14.29], [3.42, 3.58, 14.43], [0.0, 0.0, 15.43], [4.81, 1.39, 15.57], [2.03, 5.76, 15.57], [0.0, 3.58, 16.95], [3.42, 0.0, 16.95], [4.81, 5.76, 18.33], [2.03, 1.39, 18.33], [0.0, 0.0, 18.48], [3.42, 3.58, 19.47], [1.39, 4.97, 19.62], [5.45, 2.18, 19.62], [3.42, 0.0, 21.0], [0.0, 3.58, 21.0], [1.39, 2.18, 22.38], [5.45, 4.97, 22.38], [3.42, 3.58, 22.52], [0.0, 7.15, 23.52], [4.81, 1.39, 23.66], [2.03, 5.76, 23.66], [0.0, 3.58, 25.04], [3.42, 0.0, 25.04], [4.82, 5.79, 26.44], [2.03, 1.41, 26.39], [0.01, 14.27, 26.56], [3.46, 3.6, 27.46], [1.39, 4.96, 27.7], [5.46, 2.14, 27.66], [3.38, 0.07, 29.02], [0.07, 3.46, 29.06], [1.43, 2.16, 30.49], [5.47, 4.87, 30.37], [3.44, 3.49, 30.44], [6.84, 7.17, 7.56], [4.92, 8.56, 7.49], [1.91, 12.91, 7.49], [0.0, 10.73, 9.0], [3.42, 0.01, 8.73], [4.76, 12.9, 10.19], [2.08, 8.56, 10.2], [6.84, 7.16, 10.51], [3.42, 10.73, 11.32], [1.38, 12.14, 11.55], [5.46, 9.31, 11.55], [3.42, 7.15, 12.91], [0.0, 10.73, 12.91], [1.39, 9.33, 14.29], [5.45, 12.12, 14.29], [3.42, 10.73, 14.43], [0.0, 7.15, 15.43], [4.81, 8.54, 15.57], [2.03, 12.91, 15.57], [0.0, 10.73, 16.95], [3.42, 7.15, 16.95], [4.81, 12.91, 18.33], [2.03, 8.54, 18.33], [0.0, 7.15, 18.48], [3.42, 10.73, 19.47], [1.39, 12.12, 19.62], [5.45, 9.33, 19.62], [3.42, 7.15, 21.0], [0.0, 10.73, 21.0], [1.39, 9.33, 22.38], [5.45, 12.12, 22.38], [3.42, 10.73, 22.52], [0.0, 0.0, 23.52], [4.81, 8.54, 23.66], [2.03, 12.91, 23.66], [0.0, 10.73, 25.04], [3.42, 7.15, 25.04], [4.81, 12.89, 26.4], [2.06, 8.55, 26.43], [0.0, 7.19, 26.6], [3.47, 10.73, 27.54], [1.43, 12.13, 27.68], [5.49, 9.34, 27.88], [3.37, 7.13, 29.09], [0.11, 10.76, 29.18], [1.53, 9.39, 30.48], [5.55, 12.41, 30.3], [3.55, 10.84, 30.47], [1.68, 1.32, 52.27], [0.41, 13.24, 53.0], [5.59, 13.25, 50.7], [3.97, 1.33, 50.64], [2.12, 1.33, 48.42], [0.48, 13.25, 48.42], [5.55, 13.28, 46.19], [3.92, 1.36, 46.19], [2.12, 1.33, 43.97], [0.48, 13.25, 43.97], [5.55, 13.28, 41.74], [3.92, 1.36, 41.74], [2.12, 1.33, 39.52], [0.48, 13.25, 39.52], [5.55, 13.28, 37.29], [3.92, 1.36, 37.29], [2.43, 1.34, 34.82], [0.56, 13.39, 35.06], [5.61, 13.12, 32.92], [4.21, 1.3, 32.63], [1.68, 10.85, 52.27], [0.41, 8.47, 53.0], [5.59, 8.48, 50.7], [3.97, 10.86, 50.64], [2.12, 10.86, 48.42], [0.48, 8.49, 48.42], [5.55, 8.51, 46.19], [3.92, 10.9, 46.19], [2.12, 10.86, 43.97], [0.48, 8.49, 43.97], [5.55, 8.51, 41.74], [3.92, 10.9, 41.74], [2.12, 10.86, 39.52], [0.48, 8.49, 39.52], [5.55, 8.51, 37.29], [3.92, 10.9, 37.29], [1.9, 10.94, 35.21], [0.53, 8.44, 35.14], [5.1, 8.42, 33.58], [3.93, 10.88, 33.25], [1.68, 6.08, 52.27], [0.41, 3.71, 53.0], [5.59, 3.71, 50.7], [3.97, 6.1, 50.64], [2.12, 6.09, 48.42], [0.48, 3.72, 48.42], [5.55, 3.75, 46.19], [3.92, 6.13, 46.19], [2.12, 6.09, 43.97], [0.48, 3.72, 43.97], [5.55, 3.75, 41.74], [3.92, 6.13, 41.74], [2.12, 6.09, 39.52], [0.48, 3.72, 39.52], [5.55, 3.75, 37.29], [3.92, 6.13, 37.29], [2.04, 5.95, 35.15], [0.47, 3.63, 34.97], [5.4, 3.97, 32.91], [3.6, 6.23, 32.81]], "largest_force_eV_per_A": 0.039}, "notes_on_the_results": {"warnings": ["In r²SCAN's narrower gaps the two crystals' bands overlap, so charge that passes between them may make the offsets too small."]}, "run_times": ["structure search with the learned potential PET-MAD and D3 (156 atoms): 187 s on 16 vCPUs (AMD EPYC).", "r²SCAN+rVV10 potentials and edges of a bulk crystal in our DFT code, 2 runs (4 to 8 atoms): 4 to 7 s each on 16 vCPUs (AMD EPYC).", "HSE06 band edges of a bulk crystal in our DFT code, 2 runs (4 to 8 atoms): 8 to 9 s each on 16 vCPUs (AMD EPYC).", "r²SCAN+rVV10 relaxation of a slab in our DFT code, 5 runs (60 to 156 atoms): 41 to 614 s each on 16 vCPUs (AMD EPYC, Intel Xeon).", "r²SCAN+rVV10 single point of a slab in our DFT code, 5 runs (60 to 156 atoms): 72 to 483 s each on 16 vCPUs (AMD EPYC, Intel Xeon)."]}